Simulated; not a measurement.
{"title": "Native point defects in AuAl2", "crystal": {"formula": "AuAl2", "structure": "fluorite", "space group": "Fm-3m (225)", "r²SCAN conventional cell's edges in Å, and its angles": [6.012, 6.012, 6.012, 90.0, 90.0, 90.0]}, "method": "Plane-wave PAW DFT in our DFT code, in a periodic cell of 96 sites, at the perfect crystal's lattice at 0 K, with no spin–orbit coupling or zero-point energy. The learned potential PET-MAD proposed the starting structures, and gives none of the values. Structures and vibrations are r²SCAN's, without spin, with 0.25 eV of Gaussian smearing and k-points about 0.26 Å⁻¹ apart. Energies are single points on an interpolated mesh that is three times as fine, extrapolated from 0.15 eV of smearing to none, each with a search for lower electronic and magnetic states at 0.37 Å⁻¹. PBEsol and RPBE take those structures, scaled to their own volumes of the crystal. The smooth cutoff's middle is 420 eV in r²SCAN and 360 eV in the others. Each energy is corrected to zero pressure, by r²SCAN's stress and bulk modulus.", "lab_check": "This method missed its lab check. The main method differed from the measured values of 12 energies of vacancies' formation and migration by 12% on average; 5 elements' activation energies of self-diffusion by 3% on average; 5 elements' diffusion coefficients at high temperatures by a factor of 6.9 on average (all too low); 7 tracers' activation energies in compounds by 27% on average (5 too high); and 4 tracers' diffusion coefficients in compounds by a factor of 110 on average (all too low). Those are in Al, Co, Cu, Mo, MoSi2, Ni2Si, Ni3Al, NiAl, TiAl and W, and we found no firm value for Ru, Rh or Ir. Only the compounds' tracers were outside our limits. Compounds were taken as exactly stoichiometric, though a slight excess of one element can move their energies by more than these misses.", "our_tests": "In r²SCAN, in five or six crystals of high symmetry, cells of over twice the size moved 24 single defects' formation energies by 2% on average (0.13 eV at most), and 10 vacancies' barriers by 2% (0.08 eV). One of those cells' 9 searches for an interstitial missed its lowest form, by 0.2 eV. Denser k-points moved such energies by under 1% on average, and prefactors by up to threefold. A second search, on another potential, repeated 20 of 20 defects' barriers, and VASP's single points differed on 13 by under 1% on average (0.04 eV at most). A search can still miss a lower form or route. ", "about": "Defects are dilute and in equilibrium, which a real film may be far from at 400 °C or less. All methods take their entropies from r²SCAN's classical harmonic vibrations, with any under 1.0 THz raised to that, and with an even thermal expansion to first order. Electrons' and spins' entropies are left out. A compound's formation energies are effective ones: the slope of the Arrhenius plot of a defect's number at 300 °C, at a fixed composition, which is about zero for the defect that holds an excess. An excess of either element is held in solution, though a real crystal may shed it as another phase. Lengths are in Å, volumes in Å³, charges in e and moments in μB. Bader charges are rough, and are left out where the program found their basins unstable.", "search": "Each unlike site's vacancy or antisite was shaken, and an extra atom was tried in the holes and as dumbbells. DFT relaxed the lowest few of each. A compound's vacancy may fall lower by taking in an atom of the other element, which isn't sought here.", "supercell": [[0.0, 12.0242, 0.0], [0.0, 0.0, 12.0242], [12.0242, 0.0, 0.0]], "perfect crystal, in r²SCAN": {"Al": {"mean Bader charge": 1.91, "mean Bader volume": 7.7}, "Au": {"mean Bader charge": -3.81, "mean Bader volume": 39.0}}, "sets of far-apart defects that keep the composition, eV": {"the vacancies of one formula unit": {"r²SCAN": 5.34, "PBEsol": 5.18, "RPBE": 4.24}, "one antisite of each kind": {"r²SCAN": 2.82, "PBEsol": 2.67, "RPBE": 2.33}, "Au's vacancy and interstitial": {"r²SCAN": 3.7, "PBEsol": 3.2, "RPBE": 3.14}, "Al's vacancy and interstitial": {"r²SCAN": 3.06, "PBEsol": 2.93, "RPBE": 2.61}}, "defects": [{"defect": "Al vacancy", "stoichiometric": {"effective formation energy, eV": {"r²SCAN": 1.56, "PBEsol": 1.62, "RPBE": 1.2}, "log10 of its share of the sites at 400 °C": {"r²SCAN": -11.2, "PBEsol": -11.6, "RPBE": -8.5}}, "0.2 at.% more Al": {"effective formation energy, eV": {"r²SCAN": 2.03, "PBEsol": 2.05, "RPBE": 1.59}, "log10 of its share of the sites at 400 °C": {"r²SCAN": -13.6, "PBEsol": -13.8, "RPBE": -10.3}}, "0.2 at.% more Au": {"effective formation energy, eV": {"r²SCAN": 1.09, "PBEsol": 1.16, "RPBE": 0.82}, "log10 of its share of the sites at 400 °C": {"r²SCAN": -8.7, "PBEsol": -9.3, "RPBE": -6.6}}, "r²SCAN relaxation volume": -2.6, "in r²SCAN": {"parts": [{"part": "Al vacancy", "neighbours": {"Au": "4 at 2.61", "Al": "6 at 3.00"}, "neighbours in the perfect cell": {"Au": "4 at 2.60", "Al": "6 at 3.01"}, "neighbours' mean Bader charges": {"Au": -3.25, "Al": 1.84}}]}, "structure": {"elements, in order": "Al63Au32", "positions": [[10.5345, 4.5223, 4.5223], [10.5126, 4.5005, 1.5158], [1.503, 7.5151, 4.5068], [10.5126, 1.5157, 4.5005], [1.503, 4.5067, 7.5151], [1.5031, 1.503, 1.503], [4.4972, 4.5209, 4.5209], [4.5176, 4.5005, 1.4903], [7.5151, 7.5151, 4.5156], [7.5152, 7.5151, 1.503], [10.533, 10.5094, 4.5209], [10.5127, 10.5297, 1.4902], [1.503, 1.5029, 4.5156], [4.5176, 1.4902, 4.5006], [7.5152, 4.5155, 7.5151], [7.5279, 4.5006, 4.5006], [10.5189, 7.5151, 7.5151], [10.5247, 7.5148, 4.5126], [1.503, 10.5234, 7.5151], [7.5152, 1.503, 7.5151], [10.533, 4.5208, 10.5094], [10.5247, 4.5125, 7.5149], [1.503, 7.515, 10.5235], [10.5125, 1.4904, 10.5298], [1.503, 4.5155, 1.503], [1.503, 7.5151, 1.503], [4.4959, 10.5079, 4.5223], [4.5176, 10.5296, 1.5157], [7.5152, 1.503, 4.5025], [1.5028, 4.5125, 4.5126], [4.5113, 7.5151, 7.5151], [4.5056, 7.5154, 4.5126], [7.5152, 10.5146, 7.5152], [7.5025, 10.5297, 4.5004], [10.5277, 1.503, 7.5152], [1.503, 1.503, 7.5151], [4.4959, 4.5223, 10.5079], [4.5055, 4.5126, 7.5154], [7.5152, 7.515, 10.5147], [7.5152, 7.5151, 7.5151], [10.5344, 10.5079, 10.5079], [10.5247, 10.5177, 7.5155], [1.5031, 1.503, 10.5147], [4.5175, 1.5158, 10.5296], [7.515, 4.5026, 1.5032], [7.5023, 4.5005, 10.5297], [10.5277, 7.5151, 1.503], [10.5247, 7.5153, 10.5177], [1.503, 10.5146, 1.503], [1.5033, 10.5176, 4.5126], [4.5026, 1.5029, 7.5151], [1.5031, 7.5151, 7.5151], [4.4971, 10.5092, 10.5093], [4.5056, 10.5176, 7.5148], [7.5151, 1.503, 10.5278], [1.5033, 4.5125, 10.5177], [4.5026, 7.5151, 1.503], [4.5056, 7.5148, 10.5177], [7.5151, 10.5277, 1.5029], [7.5278, 10.5296, 10.5296], [10.5148, 1.5031, 1.5029], [1.5027, 10.5176, 10.5177], [4.5158, 1.503, 1.503], [6.007, -0.0049, -0.0052], [9.0226, 3.0111, -0.0046], [9.023, -0.0047, 3.0104], [0.007, -0.0054, -0.0054], [2.9991, 3.0115, -0.0054], [6.0067, 6.019, -0.0054], [9.0235, 9.0112, -0.0054], [2.9992, -0.0054, 3.0114], [6.0073, 3.0108, 3.0111], [9.0236, 6.0191, 3.0115], [6.0069, -0.0054, 6.019], [9.0236, 3.0114, 6.019], [9.0235, -0.0054, 9.0113], [-0.009, 6.003, 0.0035], [3.015, 9.027, 0.0034], [0.0069, 3.0114, 3.0114], [3.015, 6.0032, 3.0026], [6.0068, 9.0112, 3.0114], [-0.009, 0.0034, 6.0031], [3.015, 3.0025, 6.0031], [6.0155, 6.0032, 6.0032], [9.0148, 9.0271, 6.0032], [3.015, 0.0034, 9.0271], [6.0067, 3.0114, 9.0112], [9.0148, 6.003, 9.0271], [-0.009, 9.0271, 3.0026], [0.0037, 6.0158, 6.0158], [3.0024, 9.0144, 6.0158], [-0.0089, 3.0025, 9.0271], [3.0024, 6.0157, 9.0145], [6.0155, 9.027, 9.0271], [0.0037, 9.0144, 9.0145]]}}, {"defect": "Au vacancy", "stoichiometric": {"effective formation energy, eV": {"r²SCAN": 2.21, "PBEsol": 1.95, "RPBE": 1.83}, "log10 of its share of the sites at 400 °C": {"r²SCAN": -14.3, "PBEsol": -12.4, "RPBE": -11.5}}, "0.2 at.% more Al": {"effective formation energy, eV": {"r²SCAN": 1.27, "PBEsol": 1.08, "RPBE": 1.05}, "log10 of its share of the sites at 400 °C": {"r²SCAN": -9.4, "PBEsol": -7.9, "RPBE": -7.8}}, "0.2 at.% more Au": {"effective formation energy, eV": {"r²SCAN": 3.15, "PBEsol": 2.85, "RPBE": 2.61}, "log10 of its share of the sites at 400 °C": {"r²SCAN": -19.3, "PBEsol": -17.0, "RPBE": -15.2}}, "r²SCAN relaxation volume": -9.7, "in r²SCAN": {"parts": [{"part": "Au vacancy", "neighbours": {"Al": "8 at 2.49"}, "neighbours in the perfect cell": {"Al": "8 at 2.60"}, "neighbours' mean Bader charges": {"Al": 1.45}}]}, "structure": {"elements, in order": "Al64Au31", "positions": [[7.4491, 1.437, 1.4368], [10.5209, 4.5087, 4.5088], [10.5135, 4.5014, 1.4964], [1.503, 7.515, 4.509], [10.5135, 1.4966, 4.5012], [1.5033, 4.5088, 7.5152], [1.4999, 1.5057, 1.5057], [4.5156, 4.5013, 4.5013], [4.5063, 4.5122, 1.5059], [7.5086, 7.5228, 4.5013], [7.5177, 7.5119, 1.5057], [10.5135, 10.5276, 4.5013], [10.5245, 10.5184, 1.5057], [1.5108, 1.4964, 4.5012], [4.5063, 1.5056, 4.5122], [7.5088, 4.5012, 7.523], [7.5088, 4.5012, 4.5013], [10.5209, 7.5154, 7.5153], [10.521, 7.5152, 4.509], [1.5107, 10.5276, 7.5227], [7.5177, 1.5056, 7.5119], [10.5134, 4.5013, 10.5277], [10.5208, 4.5087, 7.5155], [1.5109, 7.5231, 10.5276], [10.5243, 1.5059, 10.5184], [1.511, 4.5012, 1.4963], [1.5108, 7.5229, 1.4965], [4.5063, 10.5184, 4.5122], [4.5756, 10.5876, 1.4369], [7.5179, 1.5056, 4.5122], [1.5031, 4.5089, 4.509], [4.5155, 7.5227, 7.5228], [4.5156, 7.5227, 4.5012], [7.5176, 10.5184, 7.5121], [7.5178, 10.5184, 4.512], [10.5134, 1.4965, 7.523], [1.5109, 1.4965, 7.5228], [4.5064, 4.5123, 10.5184], [4.5156, 4.5013, 7.5229], [7.5177, 7.5121, 10.5186], [7.5087, 7.523, 7.5229], [10.5242, 10.5186, 10.5185], [10.5134, 10.5278, 7.5229], [1.5, 1.5056, 10.5185], [4.5752, 1.4367, 10.5871], [7.5179, 4.5123, 1.506], [7.5178, 4.5123, 10.5183], [10.5133, 7.5231, 1.4963], [10.5133, 7.5231, 10.5278], [1.4996, 10.5185, 1.5058], [1.5108, 10.5276, 4.5012], [4.5062, 1.5056, 7.5118], [1.5031, 7.5151, 7.5152], [4.5754, 10.5877, 10.5871], [4.5063, 10.5183, 7.5119], [7.4494, 1.4374, 10.5871], [1.5109, 4.5012, 10.5278], [4.5063, 7.5118, 1.5058], [4.5062, 7.5119, 10.5186], [7.4486, 10.5875, 1.4371], [7.4488, 10.5874, 10.5869], [10.5243, 1.506, 1.5059], [1.4999, 10.5185, 10.5184], [4.5757, 1.4365, 1.4369], [8.9931, 2.9813, 0.0002], [8.9933, -0.0001, 2.9807], [-0.0002, 0.0001, 0.0], [3.0315, 2.9807, 0.0], [6.0122, 6.0119, 0.0], [8.9923, 9.0439, 0.0001], [3.0311, 0.0, 2.9808], [6.0121, 2.981, 2.9811], [9.0181, 6.0122, 3.0059], [6.012, -0.0001, 6.0121], [9.018, 3.0058, 6.0121], [8.993, 0.0, 9.0433], [0.0002, 6.0123, -0.0002], [3.0315, 9.0437, 0.0004], [0.0001, 3.0059, 3.0059], [3.006, 6.0121, 3.0059], [6.012, 9.0431, 2.9809], [0.0, 0.0, 6.012], [3.0062, 3.0059, 6.012], [6.0123, 6.012, 6.0121], [9.018, 9.0185, 6.012], [3.0311, -0.0001, 9.043], [6.0119, 2.9808, 9.0433], [9.018, 6.0122, 9.0184], [0.0, 9.0181, 3.0059], [-0.0003, 6.0118, 6.0123], [3.0061, 9.0181, 6.0119], [0.0002, 3.0059, 9.0184], [3.0062, 6.0121, 9.0183], [6.0117, 9.043, 9.0433], [-0.0001, 9.0183, 9.0183]]}}, {"defect": "Al on Au's site", "stoichiometric": {"effective formation energy, eV": {"r²SCAN": 1.41, "PBEsol": 1.31, "RPBE": 1.17}, "log10 of its share of the sites at 400 °C": {"r²SCAN": -10.1, "PBEsol": -9.4, "RPBE": -8.2}}, "0.2 at.% more Al": {"effective formation energy, eV": {"r²SCAN": 0.0, "PBEsol": 0.0, "RPBE": 0.0}, "log10 of its share of the sites at 400 °C": {"r²SCAN": -2.7, "PBEsol": -2.7, "RPBE": -2.7}}, "0.2 at.% more Au": {"effective formation energy, eV": {"r²SCAN": 2.82, "PBEsol": 2.67, "RPBE": 2.33}, "log10 of its share of the sites at 400 °C": {"r²SCAN": -17.5, "PBEsol": -16.3, "RPBE": -13.8}}, "r²SCAN relaxation volume": 2.8, "in r²SCAN": {"parts": [{"part": "Al on Au's site", "neighbours": {"Al": "8 at 2.67"}, "Bader charge": -1.59, "Bader volume": 27.2}]}, "structure": {"elements, in order": "Al65Au31", "positions": [[7.5512, 1.5392, 1.5388], [10.5193, 4.5073, 4.5075], [10.5221, 4.5101, 1.5044], [1.5042, 7.5164, 4.5075], [10.5215, 1.5042, 4.5097], [1.5047, 4.5074, 7.5166], [1.492, 1.5042, 1.5045], [4.508, 4.5097, 4.5096], [4.5075, 4.52, 1.5045], [7.5164, 7.5145, 4.5098], [7.5164, 7.5041, 1.5043], [10.5217, 10.5201, 4.5095], [10.5319, 10.5197, 1.5043], [1.5026, 1.5041, 4.5095], [4.5079, 1.5045, 4.52], [7.5163, 4.5098, 7.5147], [7.5163, 4.5098, 4.5097], [10.5195, 7.5167, 7.5167], [10.5196, 7.5167, 4.5076], [1.5022, 10.5199, 7.5145], [7.5161, 1.5042, 7.5044], [10.5222, 4.5102, 10.5199], [10.5192, 4.5073, 7.5169], [1.5027, 7.5149, 10.5199], [10.5323, 1.5043, 10.5198], [1.5024, 4.5096, 1.5043], [1.5027, 7.5148, 1.5042], [4.5074, 10.5194, 4.5202], [4.474, 10.4857, 1.5388], [7.5163, 1.5043, 4.5201], [1.5045, 4.5075, 4.5076], [4.5078, 7.5145, 7.5145], [4.5077, 7.5146, 4.5097], [7.5164, 10.5199, 7.5043], [7.5165, 10.5199, 4.52], [10.5218, 1.5044, 7.5145], [1.5024, 1.5043, 7.5144], [4.5075, 4.5199, 10.52], [4.5078, 4.5098, 7.5146], [7.5161, 7.5042, 10.52], [7.5165, 7.5146, 7.5144], [10.5319, 10.5199, 10.52], [10.5219, 10.52, 7.5145], [1.4919, 1.5042, 10.5199], [4.4728, 1.5388, 10.4851], [7.5167, 4.5201, 1.5043], [7.5165, 4.5201, 10.52], [10.5216, 7.5148, 1.5042], [10.5216, 7.5148, 10.5202], [1.492, 10.5197, 1.5045], [1.5024, 10.5199, 4.5095], [4.5077, 1.5044, 7.5044], [1.5043, 7.5165, 7.5168], [4.4735, 10.4857, 10.4852], [4.5074, 10.5196, 7.5042], [7.5515, 1.5394, 10.4853], [1.5024, 4.5096, 10.5202], [4.5075, 7.5041, 1.5045], [4.5076, 7.5041, 10.5198], [7.5504, 10.4856, 1.5391], [7.551, 10.4854, 10.4849], [10.5322, 1.5045, 1.5044], [1.492, 10.5197, 10.5198], [4.4732, 1.5387, 1.5393], [6.0124, 0.0003, -0.0003], [9.0199, 3.0074, 0.0001], [9.0191, 0.0001, 3.0067], [-0.0002, -0.0001, 0.0001], [3.0051, 3.0067, 0.0004], [6.0119, 6.0118, 0.0001], [9.0186, 9.0175, 0.0002], [3.0051, -0.0003, 3.0072], [6.0123, 3.0073, 3.007], [9.0191, 6.0123, 3.0071], [6.0119, -0.0001, 6.0122], [9.0189, 3.0069, 6.0122], [9.0194, 0.0001, 9.017], [0.0003, 6.0127, 0.0001], [3.0054, 9.0176, 0.0002], [0.0, 3.007, 3.0073], [3.0049, 6.0121, 3.0071], [6.0122, 9.0167, 3.0073], [0.0, 0.0, 6.012], [3.0051, 3.007, 6.012], [6.0121, 6.0123, 6.0121], [9.0191, 9.0174, 6.012], [3.0046, -0.0002, 9.017], [6.0119, 3.0073, 9.0175], [9.019, 6.0124, 9.0173], [-0.0001, 9.0171, 3.0069], [-0.0003, 6.0117, 6.0122], [3.0048, 9.0169, 6.0122], [0.0001, 3.0071, 9.0171], [3.0049, 6.012, 9.0172], [6.012, 9.017, 9.0171], [-0.0002, 9.0172, 9.0173]]}}, {"defect": "Au on Al's site", "stoichiometric": {"effective formation energy, eV": {"r²SCAN": 1.41, "PBEsol": 1.35, "RPBE": 1.16}, "log10 of its share of the sites at 400 °C": {"r²SCAN": -10.1, "PBEsol": -9.6, "RPBE": -8.3}}, "0.2 at.% more Al": {"effective formation energy, eV": {"r²SCAN": 2.82, "PBEsol": 2.67, "RPBE": 2.33}, "log10 of its share of the sites at 400 °C": {"r²SCAN": -17.5, "PBEsol": -16.3, "RPBE": -13.8}}, "0.2 at.% more Au": {"effective formation energy, eV": {"r²SCAN": 0.0, "PBEsol": 0.0, "RPBE": 0.0}, "log10 of its share of the sites at 400 °C": {"r²SCAN": -2.7, "PBEsol": -2.7, "RPBE": -2.7}}, "r²SCAN relaxation volume": 4.2, "in r²SCAN": {"parts": [{"part": "Au on Al's site", "neighbours": {"Au": "4 at 2.77", "Al": "6 at 2.93"}, "Bader charge": -0.72, "Bader volume": 24.5}]}, "structure": {"elements, in order": "Al63Au33", "positions": [[10.5235, 4.5115, 4.5113], [10.5447, 4.5327, 1.5065], [1.503, 7.5151, 4.5192], [10.5448, 1.5066, 4.5327], [1.503, 4.5191, 7.5152], [1.503, 1.5031, 1.5029], [4.4597, 4.5586, 4.5584], [4.4854, 4.5328, 1.4995], [7.5151, 7.5153, 4.5094], [7.5151, 7.5152, 1.503], [10.5706, 10.4719, 4.5585], [10.5448, 10.4975, 1.4995], [1.503, 1.5031, 4.5094], [4.4854, 1.4997, 4.5326], [7.5151, 4.5095, 7.515], [7.5186, 4.5329, 4.5327], [10.5312, 7.5151, 7.5151], [10.5198, 7.5054, 4.5076], [1.503, 10.5111, 7.5151], [7.5152, 1.5031, 7.5151], [10.5704, 4.5583, 10.4719], [10.5197, 4.5076, 7.5054], [1.503, 7.5151, 10.5111], [10.5447, 1.4995, 10.4976], [1.5031, 4.5095, 1.503], [1.503, 7.5151, 1.503], [4.5067, 10.519, 4.5114], [4.4853, 10.4976, 1.5064], [7.5151, 1.5032, 4.4366], [1.4932, 4.5077, 4.5075], [4.4989, 7.5151, 7.5151], [4.5105, 7.5251, 4.5075], [7.5151, 10.5208, 7.5151], [7.5117, 10.4976, 4.5327], [10.5216, 1.5031, 7.5152], [1.503, 1.5031, 7.5151], [4.5068, 4.5114, 10.5188], [4.5105, 4.5077, 7.5249], [7.5151, 7.5151, 10.5207], [7.5151, 7.5151, 7.5151], [10.5235, 10.5189, 10.5188], [10.5197, 10.5227, 7.5249], [1.503, 1.503, 10.5207], [4.4854, 1.5065, 10.4974], [7.5151, 4.437, 1.503], [7.5116, 4.5326, 10.4976], [10.5216, 7.5152, 1.503], [10.5197, 7.5249, 10.5226], [1.5031, 10.5208, 1.503], [1.5128, 10.5228, 4.5075], [4.5086, 1.5031, 7.515], [1.503, 7.5151, 7.5151], [4.4596, 10.4717, 10.4716], [4.5106, 10.5227, 7.5052], [7.515, 1.503, 10.5934], [1.5128, 4.5076, 10.5226], [4.5087, 7.5152, 1.503], [4.5105, 7.5053, 10.5226], [7.5151, 10.5937, 1.5029], [7.5186, 10.4974, 10.4974], [10.449, 1.503, 1.503], [1.4932, 10.5227, 10.5226], [4.5816, 1.5031, 1.5029], [5.9143, -0.0978, -0.0981], [9.1155, 3.1035, -0.0974], [9.1159, -0.0976, 3.1036], [-0.0112, 0.0049, 0.0049], [3.0173, 3.0011, 0.0049], [6.017, 6.001, 0.0049], [9.0132, 9.0293, 0.0048], [3.0173, 0.0051, 3.001], [5.9145, 3.104, 3.1036], [9.0132, 6.0011, 3.0011], [6.0171, 0.0051, 6.0007], [9.0132, 3.0012, 6.0008], [9.0132, 0.005, 9.0294], [0.0108, 6.0229, -0.0035], [2.9952, 9.0073, -0.0036], [-0.0113, 3.0012, 3.0011], [2.9952, 6.023, 3.0095], [6.0171, 9.0296, 3.001], [0.0108, -0.0034, 6.0229], [2.9952, 3.0097, 6.0229], [6.0086, 6.0231, 6.0229], [9.0217, 9.0074, 6.0229], [2.9952, -0.0035, 9.0072], [6.017, 3.0011, 9.0292], [9.0216, 6.0228, 9.0073], [0.0109, 9.0074, 3.0096], [-0.0008, 6.0113, 6.0113], [3.0068, 9.019, 6.0113], [0.0107, 3.0095, 9.0074], [3.0068, 6.0113, 9.019], [6.0086, 9.0073, 9.0072], [-0.0008, 9.0189, 9.0189], [7.5146, 1.5026, 1.5032]]}}, {"defect": "Al interstitial", "stoichiometric": {"effective formation energy, eV": {"r²SCAN": 1.49, "PBEsol": 1.31, "RPBE": 1.41}, "log10 of its share of the sites at 400 °C": {"r²SCAN": -11.5, "PBEsol": -10.2, "RPBE": -10.9}}, "0.2 at.% more Al": {"effective formation energy, eV": {"r²SCAN": 1.02, "PBEsol": 0.87, "RPBE": 1.02}, "log10 of its share of the sites at 400 °C": {"r²SCAN": -9.1, "PBEsol": -7.9, "RPBE": -9.0}}, "0.2 at.% more Au": {"effective formation energy, eV": {"r²SCAN": 1.96, "PBEsol": 1.76, "RPBE": 1.8}, "log10 of its share of the sites at 400 °C": {"r²SCAN": -14.0, "PBEsol": -12.5, "RPBE": -12.7}}, "r²SCAN relaxation volume": 7.1, "in r²SCAN": {"parts": [{"part": "Al interstitial", "neighbours": {"Al": "8 at 2.74", "Au": "6 at 2.98"}, "Bader charge": 1.0, "Bader volume": 10.7}]}, "structure": {"elements, in order": "Al65Au32", "positions": [[7.5228, 1.5018, 1.5017], [10.5136, 4.5103, 4.5109], [10.5138, 4.5107, 1.5012], [1.5006, 7.5235, 4.5115], [10.5134, 1.5015, 4.5106], [1.5011, 4.5105, 7.5232], [1.4228, 1.4222, 1.4221], [4.5883, 4.5902, 4.5889], [4.5873, 4.5891, 1.4234], [7.5206, 7.5204, 4.5022], [7.5205, 7.52, 1.5097], [10.5156, 10.5163, 4.5026], [10.5156, 10.5161, 1.5097], [1.4224, 1.4217, 4.5901], [4.5896, 1.4218, 4.5903], [7.5205, 4.5027, 7.5202], [7.5226, 4.5106, 4.511], [10.5091, 7.5273, 7.5272], [10.5156, 7.5201, 4.5024], [1.5095, 10.5162, 7.5204], [7.5206, 1.5094, 7.5204], [10.5159, 4.5027, 10.5161], [10.5158, 4.5025, 7.5204], [1.5102, 7.5202, 10.5159], [10.5159, 1.5097, 10.5163], [1.4244, 4.5896, 1.4234], [1.5008, 7.5235, 1.501], [4.5107, 10.5128, 4.5106], [4.511, 10.513, 1.5015], [7.5227, 1.5014, 4.5109], [1.4237, 4.59, 4.5889], [4.5023, 7.5203, 7.5203], [4.5114, 7.5238, 4.511], [7.5273, 10.5087, 7.5277], [7.5205, 10.5162, 4.5025], [10.5157, 1.5095, 7.5204], [1.5013, 1.5016, 7.5233], [4.5114, 4.5106, 10.5132], [4.5112, 4.5107, 7.5229], [7.5268, 7.5271, 10.5092], [7.5272, 7.5277, 7.5272], [10.509, 10.5086, 10.5089], [10.5089, 10.5089, 7.5276], [1.5009, 1.5009, 10.513], [4.511, 1.5014, 10.5131], [7.5226, 4.5107, 1.5015], [7.5205, 4.5025, 10.5162], [10.5158, 7.5201, 1.5097], [10.5093, 7.5275, 10.509], [1.5012, 10.5128, 1.5016], [1.5012, 10.5128, 4.5109], [4.5108, 1.5015, 7.5233], [1.51, 7.52, 7.5203], [4.5025, 10.5163, 10.5161], [4.5024, 10.516, 7.5206], [7.5207, 1.5099, 10.5162], [1.5009, 4.5108, 10.5131], [4.5115, 7.5236, 1.5009], [4.5021, 7.52, 10.5161], [7.5205, 10.5164, 1.5094], [7.5274, 10.5089, 10.509], [10.5135, 1.5014, 1.5015], [1.5097, 10.5161, 10.5159], [4.5891, 1.4225, 1.4224], [3.0059, 3.0044, 3.0071], [6.0412, -0.0286, -0.0289], [9.0182, 3.0063, 0.0062], [9.018, 0.0063, 3.006], [-0.0291, -0.0293, -0.0289], [3.0053, 3.0058, 0.0287], [6.0403, 6.0403, -0.028], [9.018, 9.0179, 0.0036], [3.0061, 0.0296, 3.0064], [5.9813, 3.0061, 3.0064], [9.0181, 6.0056, 3.006], [6.041, -0.0293, 6.0414], [9.0181, 3.0059, 6.0063], [9.0182, 0.0037, 9.0184], [-0.0284, 6.0407, -0.0286], [3.0062, 9.0183, 0.0055], [0.0312, 3.0059, 3.0061], [3.0064, 5.9847, 3.0065], [6.007, 9.0182, 3.0058], [-0.0292, -0.029, 6.0415], [3.0059, 3.0061, 5.9818], [6.0409, 6.0411, 6.0406], [9.0182, 9.0182, 6.0084], [3.0061, 0.0059, 9.0182], [6.007, 3.0062, 9.018], [9.0181, 6.0088, 9.0182], [0.005, 9.0181, 3.0062], [-0.0288, 6.0405, 6.0408], [3.0061, 9.0183, 6.0067], [0.0053, 3.0061, 9.0183], [3.0063, 6.0058, 9.0181], [6.0082, 9.018, 9.0184], [0.0039, 9.0179, 9.018]]}}, {"defect": "Au interstitial", "stoichiometric": {"effective formation energy, eV": {"r²SCAN": 1.48, "PBEsol": 1.25, "RPBE": 1.3}, "log10 of its share of the sites at 400 °C": {"r²SCAN": -11.6, "PBEsol": -9.7, "RPBE": -10.3}}, "0.2 at.% more Al": {"effective formation energy, eV": {"r²SCAN": 2.42, "PBEsol": 2.13, "RPBE": 2.08}, "log10 of its share of the sites at 400 °C": {"r²SCAN": -16.5, "PBEsol": -14.2, "RPBE": -13.9}}, "0.2 at.% more Au": {"effective formation energy, eV": {"r²SCAN": 0.54, "PBEsol": 0.35, "RPBE": 0.53}, "log10 of its share of the sites at 400 °C": {"r²SCAN": -6.6, "PBEsol": -5.2, "RPBE": -6.5}}, "r²SCAN relaxation volume": 10.8, "in r²SCAN": {"parts": [{"part": "Au interstitial", "neighbours": {"Al": "8 at 2.72", "Au": "6 at 3.05"}, "Bader charge": -1.52, "Bader volume": 22.5}]}, "structure": {"elements, in order": "Al64Au33", "positions": [[10.5899, 4.5779, 4.5777], [10.5902, 4.578, 1.435], [1.5075, 7.5198, 4.502], [10.5899, 1.4346, 4.5781], [1.5076, 4.5021, 7.5196], [1.5088, 1.4874, 1.4873], [4.5038, 4.5247, 4.5248], [4.5037, 4.5246, 1.4876], [7.4989, 7.5207, 4.5245], [7.4993, 7.5207, 1.4873], [10.5367, 10.5158, 4.5245], [10.5366, 10.5158, 1.487], [1.5087, 1.4873, 4.5251], [4.5038, 1.4873, 4.5247], [7.4992, 4.5247, 7.521], [7.4474, 4.5776, 4.578], [10.5139, 7.5199, 7.5196], [10.5368, 7.5209, 4.5248], [1.5183, 10.5056, 7.5305], [7.4991, 1.4873, 7.5207], [10.5369, 4.5248, 10.5158], [10.5372, 4.525, 7.5208], [1.5182, 7.5307, 10.5056], [10.5367, 1.4871, 10.5154], [1.5087, 4.5248, 1.4872], [1.5076, 7.5198, 1.51], [4.5043, 10.5165, 4.502], [4.5041, 10.5166, 1.5099], [7.4474, 1.4346, 4.5782], [1.5088, 4.525, 4.5251], [4.4935, 7.5305, 7.5305], [4.5044, 7.5197, 4.5021], [7.5219, 10.5163, 7.5197], [7.4991, 10.5157, 4.5243], [10.5371, 1.4873, 7.5208], [1.5076, 1.5101, 7.5197], [4.5042, 4.5022, 10.5164], [4.5044, 4.502, 7.5199], [7.522, 7.5196, 10.5164], [7.522, 7.5199, 7.5198], [10.514, 10.5166, 10.5164], [10.5139, 10.5164, 7.5194], [1.5077, 1.51, 10.5164], [4.5042, 1.5098, 10.5165], [7.4471, 4.5777, 1.4346], [7.4997, 4.5244, 10.5158], [10.5368, 7.5209, 1.4869], [10.5141, 7.5197, 10.5164], [1.5076, 10.5165, 1.5099], [1.5075, 10.5164, 4.502], [4.5043, 1.5099, 7.5198], [1.5183, 7.5307, 7.5305], [4.4936, 10.5059, 10.506], [4.4936, 10.5057, 7.5306], [7.4998, 1.4874, 10.5158], [1.5077, 4.5022, 10.5166], [4.5042, 7.5197, 1.5099], [4.4936, 7.5304, 10.5058], [7.4994, 10.5155, 1.4871], [7.522, 10.5165, 10.5162], [10.5909, 1.4348, 1.4348], [1.5183, 10.5058, 10.5057], [4.5036, 1.4875, 1.4876], [7.4466, 1.4346, 1.435], [5.9826, -0.0294, -0.0295], [9.0192, 3.0057, -0.0457], [9.018, -0.0457, 3.0055], [0.0297, -0.0295, -0.0296], [3.0061, 3.0061, 0.0058], [5.9826, 6.0415, -0.0296], [9.018, 9.0181, 0.0055], [3.0059, 0.0059, 3.0062], [5.9665, 3.0062, 3.0064], [9.0184, 6.0583, 3.0059], [5.9826, -0.0297, 6.0418], [9.0186, 3.0065, 6.0584], [9.018, 0.0058, 9.0177], [0.0296, 6.0418, -0.0295], [3.0059, 9.0181, 0.007], [0.0463, 3.0063, 3.0067], [3.0059, 6.0063, 3.0061], [6.0176, 9.0182, 3.0058], [0.0296, -0.0297, 6.0418], [3.0063, 3.0061, 6.0063], [5.9827, 6.0415, 6.0419], [9.0177, 9.0182, 6.0058], [3.0059, 0.0069, 9.0181], [6.0177, 3.0059, 9.0184], [9.0181, 6.0062, 9.018], [-0.0061, 9.0183, 3.0058], [0.0294, 6.0419, 6.0417], [3.0059, 9.0181, 6.005], [-0.0059, 3.0062, 9.0182], [3.0058, 6.0051, 9.0181], [6.0189, 9.018, 9.0183], [-0.0074, 9.0184, 9.018], [9.0195, 3.0055, 3.0063]]}}], "run_times": ["r²SCAN relaxation of the crystal, and its stresses in each functional, in our DFT code (3 atoms): 24 s on 16 vCPUs (AMD EPYC).", "r²SCAN relaxation in our DFT code, 7 runs (95 to 97 atoms): 7 to 8 s each on one H200.", "r²SCAN single point, with a search for lower electronic states, in our DFT code, 7 runs (95 to 97 atoms): 13 to 20 s each on one H200.", "PBEsol single point, with a search for lower electronic states, in our DFT code, 7 runs (95 to 97 atoms): 10 to 17 s each on one H200.", "RPBE single point, with a search for lower electronic states, in our DFT code, 7 runs (95 to 97 atoms): 10 to 14 s each on one H200.", "r²SCAN vibrations in our DFT code, 8 runs (95 to 97 atoms): 12 to 31 s each on one H200.", "search for forms on a learned potential, 6 runs (95 to 97 atoms): 16 to 80 s each on 16 vCPUs (AMD EPYC).", "r²SCAN single points on proposed structures in our DFT code, 6 runs (95 to 97 atoms): 6 to 12 s each on one H200."]}